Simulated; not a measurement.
{"series": "Clusters of 3 atoms on hydroxylated α-Al₂O₃(0001), with 15.3 bridging OH per nm²", "what_changes": "the metal", "about": "These values are gathered from the members' own records, and the series may have further members that aren't given here. A pair of members is compared in the methods that have both. The methods disagree on it if two put it in opposite orders, each by more than any stated margin, and it's otherwise too close to tell if one is within that margin. Signs are counted likewise. A percentage is null where the mean size is within the margin. Agreement between methods doesn't show that they're right.", "quantities": [{"quantity": "binding per atom, against lone adatoms, in eV", "methods_and_checks": ["Slab DFT in our DFT code, on the lowest flat and heaped clusters that a search with learned potentials and DFT found. Each semilocal method relaxed those, and any hybrid's or VASP's values are single points. A positive binding is a gain. One that breaks or much stretches a bond of the slab counts as reacted, and is used only where no other was found, or where most clusters react. A cluster is heaped if an atom sits on top of others, or stands over 1.2 Å above one and clearly further from the slab, so an upright one counts. Any other is called flat, and can be tilted, puckered or even three-dimensional. Either may be a saddle. This method missed our own marks against measurements. In r²SCAN+rVV10, dimers' binding on metals had a median error of 47% (0.09 eV; always guessing the measured median gives 34%), too strong in 6 of 14, with the right sign in 10 of 11 changes over 0.1 eV. Lone atoms' binding, nearly all on metals, had a median error of 26% (0.53 eV; always guessing the measured median gives 15%), too strong in 21 of 26, with the right sign in 48 of 62 changes over 0.1 eV. Whether the flat cluster of six is the lower gave the observed wetting in 50 of 59 pairs, and wrongly said 'wets' in 9 and 'does not wet' in 0, while guessing that metals alone are wetted gets 50. No nitride, silica or passivated face was among these. The search can miss a form's lowest cluster, and the slab, its mesh or a sheet's cell can be too small. A search of twice the effort from another seed, on 25 random pairs whose surface mostly stays intact, ended over 0.1 eV lower for 8 of 129 structures and as much higher for 1 (by at most 1.2 eV, or 11% of that one's binding against free atoms). It found 6 forms that the first hadn't, and missed 3. With a denser mesh (and a metal one layer thicker) or a wider sheet, the binding per atom of 12 clusters of four against free atoms moved by at most 0.09 eV (2%). Heaped less flat moved by at most 0.11 eV (10% of its mean size), but for one case whose new search missed the lowest heap, by 2.0 eV."], "members": [{"member": "Ag", "r²SCAN+rVV10": 0.8, "PBEsol": 0.95, "rev-vdW-DF2": 0.81}, {"member": "Al", "note": "A reacted structure lies 2.0 eV lower in r²SCAN+rVV10. In PBEsol its lone adatom is another, from a wider search. Its own record lists doubts.", "r²SCAN+rVV10": 0.87, "PBEsol": 0.85, "rev-vdW-DF2": 0.74}, {"member": "Au", "note": "Its flat form's atoms differ in height by 1.0 Å, so that form isn't a level layer. Its own record lists doubts.", "r²SCAN+rVV10": 0.98, "PBEsol": 1.11, "rev-vdW-DF2": 0.98}, {"member": "Bi", "note": "Its flat form's atoms differ in height by 1.1 Å, so that form isn't a level layer.", "r²SCAN+rVV10": 1.49, "PBEsol": 1.63, "rev-vdW-DF2": 1.51}, {"member": "Cu", "note": "In PBEsol its lone adatom is another, from a wider search. Its own record lists doubts.", "r²SCAN+rVV10": 0.9, "PBEsol": 0.98, "rev-vdW-DF2": 0.92}, {"member": "In", "r²SCAN+rVV10": 0.5, "PBEsol": 0.59, "rev-vdW-DF2": 0.49}, {"member": "Ir", "note": "Its flat form's atoms differ in height by 1.0 Å, so that form isn't a level layer. Its own record lists doubts.", "r²SCAN+rVV10": 2.22, "PBEsol": 2.44, "rev-vdW-DF2": 2.23}, {"member": "Mg", "note": "Its flat form's atoms differ in height by 1.2 Å, so that form isn't a level layer. Its own record lists doubts.", "r²SCAN+rVV10": 0.27, "PBEsol": 0.31, "rev-vdW-DF2": 0.17}, {"member": "Mo", "note": "Its flat form's atoms differ in height by 1.1 Å, so that form isn't a level layer. Its own record lists doubts.", "r²SCAN+rVV10": 1.57, "PBEsol": 2.76, "rev-vdW-DF2": 2.53}, {"member": "Nb", "note": "A reacted structure lies 2.2 eV lower in r²SCAN+rVV10. Its own record lists doubts.", "r²SCAN+rVV10": 1.75, "PBEsol": 2.68, "rev-vdW-DF2": 2.46}, {"member": "Ni", "note": "Its flat form's atoms differ in height by 1.0 Å, so that form isn't a level layer. In PBEsol and rev-vdW-DF2 a structure is from another search. Its own record lists doubts.", "r²SCAN+rVV10": 0.9, "PBEsol": 1.25, "rev-vdW-DF2": 1.08}, {"member": "Pd", "note": "Its flat form's atoms differ in height by 1.2 Å, so that form isn't a level layer. Its own record lists doubts.", "r²SCAN+rVV10": 0.66, "PBEsol": 0.7, "rev-vdW-DF2": 0.59}, {"member": "Pt", "note": "Its own record lists doubts.", "r²SCAN+rVV10": 1.35, "PBEsol": 1.36, "rev-vdW-DF2": 1.24}, {"member": "Re", "note": "Its flat form's atoms differ in height by 1.1 Å, so that form isn't a level layer. Its own record lists doubts.", "r²SCAN+rVV10": 2.39, "PBEsol": 3.27, "rev-vdW-DF2": 2.92}, {"member": "Rh", "note": "Its flat form's atoms differ in height by 1.1 Å, so that form isn't a level layer. In PBEsol its lone adatom is another, from a wider search. Its own record lists doubts.", "r²SCAN+rVV10": 1.45, "PBEsol": 1.62, "rev-vdW-DF2": 1.52}, {"member": "Ru", "note": "Its own record lists doubts.", "r²SCAN+rVV10": 1.83, "PBEsol": 2.54, "rev-vdW-DF2": 2.31}, {"member": "Sb", "note": "Its flat form's atoms differ in height by 1.1 Å, so that form isn't a level layer.", "r²SCAN+rVV10": 1.6, "PBEsol": 1.69, "rev-vdW-DF2": 1.59}, {"member": "Sn", "note": "Its flat form's atoms differ in height by 1.0 Å, so that form isn't a level layer. Its own record lists doubts.", "r²SCAN+rVV10": 0.85, "PBEsol": 1.07, "rev-vdW-DF2": 0.95}, {"member": "Ta", "note": "A reacted structure lies 2.5 eV lower in r²SCAN+rVV10. Its own record lists doubts.", "r²SCAN+rVV10": 2.51, "PBEsol": 3.02, "rev-vdW-DF2": 2.75}, {"member": "Ti", "note": "The lone adatom has released an H₂ molecule. So a binding against lone adatoms counts that gain for every one of them, and doesn't say how atoms bind when they meet on the intact surface. The surface reacts, and a lower structure may well have been missed.", "r²SCAN+rVV10": -0.94, "PBEsol": -0.92, "rev-vdW-DF2": -1.13}, {"member": "W", "note": "Its flat form's atoms differ in height by 1.1 Å, so that form isn't a level layer. A reacted structure lies 1.9 eV lower in r²SCAN+rVV10. Its own record lists doubts.", "r²SCAN+rVV10": 2.65, "PBEsol": 3.32, "rev-vdW-DF2": 3.05}, {"member": "Zn", "note": "Its flat form's atoms differ in height by 1.0 Å, so that form isn't a level layer. Its own record lists doubts.", "r²SCAN+rVV10": 0.16, "PBEsol": 0.2, "rev-vdW-DF2": 0.05}], "agreement": {"margin": 0.04, "all methods": {"on_each_member's_sign": {"agree": 22, "disagree": 0}, "on_each_pair's_order": {"agree": 213, "disagree": 10, "too_close_to_tell": 8}}, "PBEsol against r²SCAN+rVV10": {"on_each_member's_sign": {"agree": 22, "disagree": 0}, "on_each_pair's_order": {"agree": 213, "disagree": 10, "too_close_to_tell": 8}, "mean_difference": 0.303, "mean_absolute_difference_as_percent_of_the_mean_size": 23.4, "mean_absolute_difference_in_changes_between_members_as_percent_of_their_mean_size": 37.9}, "rev-vdW-DF2 against r²SCAN+rVV10": {"on_each_member's_sign": {"agree": 22, "disagree": 0}, "on_each_pair's_order": {"agree": 214, "disagree": 9, "too_close_to_tell": 8}, "mean_difference": 0.136, "mean_absolute_difference_as_percent_of_the_mean_size": 15.6, "mean_absolute_difference_in_changes_between_members_as_percent_of_their_mean_size": 32.4}}}, {"quantity": "energy per atom over the bulk metal, in eV", "methods_and_checks": ["Slab DFT in our DFT code, on the lowest flat and heaped clusters that a search with learned potentials and DFT found. Each semilocal method relaxed those, and any hybrid's or VASP's values are single points. A positive binding is a gain. One that breaks or much stretches a bond of the slab counts as reacted, and is used only where no other was found, or where most clusters react. A cluster is heaped if an atom sits on top of others, or stands over 1.2 Å above one and clearly further from the slab, so an upright one counts. Any other is called flat, and can be tilted, puckered or even three-dimensional. Either may be a saddle. This method missed our own marks against measurements. In r²SCAN+rVV10, dimers' binding on metals had a median error of 47% (0.09 eV; always guessing the measured median gives 34%), too strong in 6 of 14, with the right sign in 10 of 11 changes over 0.1 eV. Lone atoms' binding, nearly all on metals, had a median error of 26% (0.53 eV; always guessing the measured median gives 15%), too strong in 21 of 26, with the right sign in 48 of 62 changes over 0.1 eV. Whether the flat cluster of six is the lower gave the observed wetting in 50 of 59 pairs, and wrongly said 'wets' in 9 and 'does not wet' in 0, while guessing that metals alone are wetted gets 50. No nitride, silica or passivated face was among these. The search can miss a form's lowest cluster, and the slab, its mesh or a sheet's cell can be too small. A search of twice the effort from another seed, on 25 random pairs whose surface mostly stays intact, ended over 0.1 eV lower for 8 of 129 structures and as much higher for 1 (by at most 1.2 eV, or 11% of that one's binding against free atoms). It found 6 forms that the first hadn't, and missed 3. With a denser mesh (and a metal one layer thicker) or a wider sheet, the binding per atom of 12 clusters of four against free atoms moved by at most 0.09 eV (2%). Heaped less flat moved by at most 0.11 eV (10% of its mean size), but for one case whose new search missed the lowest heap, by 2.0 eV."], "members": [{"member": "Ag", "r²SCAN+rVV10": 1.73, "PBEsol": 1.68, "rev-vdW-DF2": 1.48}, {"member": "Al", "note": "A reacted structure lies 2.0 eV lower in r²SCAN+rVV10. In PBEsol its lone adatom is another, from a wider search. Its own record lists doubts.", "r²SCAN+rVV10": 1.55, "PBEsol": 1.58, "rev-vdW-DF2": 1.38}, {"member": "Au", "note": "Its flat form's atoms differ in height by 1.0 Å, so that form isn't a level layer. Its own record lists doubts.", "r²SCAN+rVV10": 1.82, "PBEsol": 1.77, "rev-vdW-DF2": 1.58}, {"member": "Cu", "note": "In PBEsol its lone adatom is another, from a wider search. Its own record lists doubts.", "r²SCAN+rVV10": 2.13, "PBEsol": 2.11, "rev-vdW-DF2": 1.83}, {"member": "Ir", "note": "Its flat form's atoms differ in height by 1.0 Å, so that form isn't a level layer. Its own record lists doubts.", "r²SCAN+rVV10": 3.96, "PBEsol": 4.19, "rev-vdW-DF2": 3.9}, {"member": "Mg", "note": "Its flat form's atoms differ in height by 1.2 Å, so that form isn't a level layer. Its own record lists doubts.", "r²SCAN+rVV10": 1.02, "PBEsol": 0.99, "rev-vdW-DF2": 0.79}, {"member": "Mo", "note": "Its flat form's atoms differ in height by 1.1 Å, so that form isn't a level layer. Its own record lists doubts.", "r²SCAN+rVV10": 3.87, "PBEsol": 3.93, "rev-vdW-DF2": 3.71}, {"member": "Nb", "note": "A reacted structure lies 2.2 eV lower in r²SCAN+rVV10. Its own record lists doubts.", "r²SCAN+rVV10": 3.54, "PBEsol": 3.58, "rev-vdW-DF2": 3.41}, {"member": "Ni", "note": "Its flat form's atoms differ in height by 1.0 Å, so that form isn't a level layer. In PBEsol and rev-vdW-DF2 a structure is from another search. Its own record lists doubts.", "r²SCAN+rVV10": 2.64, "PBEsol": 2.72, "rev-vdW-DF2": 2.48}, {"member": "Pd", "note": "Its flat form's atoms differ in height by 1.2 Å, so that form isn't a level layer. Its own record lists doubts.", "r²SCAN+rVV10": 2.4, "PBEsol": 2.42, "rev-vdW-DF2": 2.22}, {"member": "Pt", "note": "Its own record lists doubts.", "r²SCAN+rVV10": 2.77, "PBEsol": 2.85, "rev-vdW-DF2": 2.63}, {"member": "Re", "note": "Its flat form's atoms differ in height by 1.1 Å, so that form isn't a level layer. Its own record lists doubts.", "r²SCAN+rVV10": 4.78, "PBEsol": 4.85, "rev-vdW-DF2": 4.55}, {"member": "Rh", "note": "Its flat form's atoms differ in height by 1.1 Å, so that form isn't a level layer. In PBEsol its lone adatom is another, from a wider search. Its own record lists doubts.", "r²SCAN+rVV10": 3.24, "PBEsol": 3.46, "rev-vdW-DF2": 3.22}, {"member": "Ru", "note": "Its own record lists doubts.", "r²SCAN+rVV10": 3.84, "PBEsol": 4.31, "rev-vdW-DF2": 4.02}, {"member": "Ta", "note": "A reacted structure lies 2.5 eV lower in r²SCAN+rVV10. Its own record lists doubts.", "r²SCAN+rVV10": 4.3, "PBEsol": 4.28, "rev-vdW-DF2": 4.04}, {"member": "Ti", "note": "The surface reacts, and a lower structure may well have been missed.", "r²SCAN+rVV10": -0.39, "PBEsol": 0.06, "rev-vdW-DF2": -0.17}, {"member": "W", "note": "Its flat form's atoms differ in height by 1.1 Å, so that form isn't a level layer. A reacted structure lies 1.9 eV lower in r²SCAN+rVV10. Its own record lists doubts.", "r²SCAN+rVV10": 4.79, "PBEsol": 4.71, "rev-vdW-DF2": 4.42}, {"member": "Zn", "note": "Its flat form's atoms differ in height by 1.0 Å, so that form isn't a level layer. Its own record lists doubts.", "r²SCAN+rVV10": 1.26, "PBEsol": 1.24, "rev-vdW-DF2": 0.87}], "agreement": {"margin": 0.04, "all methods": {"on_each_member's_sign": {"agree": 17, "disagree": 1}, "on_each_pair's_order": {"agree": 149, "disagree": 1, "too_close_to_tell": 3}}, "PBEsol against r²SCAN+rVV10": {"on_each_member's_sign": {"agree": 17, "disagree": 1}, "on_each_pair's_order": {"agree": 149, "disagree": 1, "too_close_to_tell": 3}, "mean_difference": 0.0822, "mean_absolute_difference_as_percent_of_the_mean_size": 4.0, "mean_absolute_difference_in_changes_between_members_as_percent_of_their_mean_size": 10.0}, "rev-vdW-DF2 against r²SCAN+rVV10": {"on_each_member's_sign": {"agree": 18, "disagree": 0}, "on_each_pair's_order": {"agree": 149, "disagree": 1, "too_close_to_tell": 3}, "mean_difference": -0.161, "mean_absolute_difference_as_percent_of_the_mean_size": 7.4, "mean_absolute_difference_in_changes_between_members_as_percent_of_their_mean_size": 10.6}}}, {"quantity": "heaped less flat, for the whole cluster (positive if flat is lower), in eV", "methods_and_checks": ["Slab DFT in our DFT code, on the lowest flat and heaped clusters that a search with learned potentials and DFT found. Each semilocal method relaxed those, and any hybrid's or VASP's values are single points. A positive binding is a gain. One that breaks or much stretches a bond of the slab counts as reacted, and is used only where no other was found, or where most clusters react. A cluster is heaped if an atom sits on top of others, or stands over 1.2 Å above one and clearly further from the slab, so an upright one counts. Any other is called flat, and can be tilted, puckered or even three-dimensional. Either may be a saddle. This method missed our own marks against measurements. In r²SCAN+rVV10, dimers' binding on metals had a median error of 47% (0.09 eV; always guessing the measured median gives 34%), too strong in 6 of 14, with the right sign in 10 of 11 changes over 0.1 eV. Lone atoms' binding, nearly all on metals, had a median error of 26% (0.53 eV; always guessing the measured median gives 15%), too strong in 21 of 26, with the right sign in 48 of 62 changes over 0.1 eV. Whether the flat cluster of six is the lower gave the observed wetting in 50 of 59 pairs, and wrongly said 'wets' in 9 and 'does not wet' in 0, while guessing that metals alone are wetted gets 50. No nitride, silica or passivated face was among these. The search can miss a form's lowest cluster, and the slab, its mesh or a sheet's cell can be too small. A search of twice the effort from another seed, on 25 random pairs whose surface mostly stays intact, ended over 0.1 eV lower for 8 of 129 structures and as much higher for 1 (by at most 1.2 eV, or 11% of that one's binding against free atoms). It found 6 forms that the first hadn't, and missed 3. With a denser mesh (and a metal one layer thicker) or a wider sheet, the binding per atom of 12 clusters of four against free atoms moved by at most 0.09 eV (2%). Heaped less flat moved by at most 0.11 eV (10% of its mean size), but for one case whose new search missed the lowest heap, by 2.0 eV."], "members": [{"member": "Al", "note": "A reacted structure lies 2.0 eV lower in r²SCAN+rVV10. In PBEsol its lone adatom is another, from a wider search. Its own record lists doubts.", "r²SCAN+rVV10": -1.13, "PBEsol": -0.99, "rev-vdW-DF2": -0.83}, {"member": "Au", "note": "Its flat form's atoms differ in height by 1.0 Å, so that form isn't a level layer. Its own record lists doubts.", "r²SCAN+rVV10": -0.54, "PBEsol": -0.47, "rev-vdW-DF2": -0.51}, {"member": "Bi", "note": "Its flat form's atoms differ in height by 1.1 Å, so that form isn't a level layer.", "r²SCAN+rVV10": 0.43, "PBEsol": 0.45, "rev-vdW-DF2": 0.43}, {"member": "In", "r²SCAN+rVV10": 0.07, "PBEsol": -0.02, "rev-vdW-DF2": 0.09}, {"member": "Ir", "note": "Its flat form's atoms differ in height by 1.0 Å, so that form isn't a level layer. Its own record lists doubts.", "r²SCAN+rVV10": -0.76, "PBEsol": -0.56, "rev-vdW-DF2": -0.51}, {"member": "Mg", "note": "Its flat form's atoms differ in height by 1.2 Å, so that form isn't a level layer. Its own record lists doubts.", "r²SCAN+rVV10": -0.64, "PBEsol": -0.64, "rev-vdW-DF2": -0.48}, {"member": "Mo", "note": "Its flat form's atoms differ in height by 1.1 Å, so that form isn't a level layer. Its own record lists doubts.", "r²SCAN+rVV10": -0.01, "PBEsol": -0.03, "rev-vdW-DF2": -0.05}, {"member": "Nb", "note": "A reacted structure lies 2.2 eV lower in r²SCAN+rVV10. Its own record lists doubts.", "r²SCAN+rVV10": -0.01, "PBEsol": -0.25, "rev-vdW-DF2": -0.19}, {"member": "Ni", "note": "Its flat form's atoms differ in height by 1.0 Å, so that form isn't a level layer. In PBEsol and rev-vdW-DF2 a structure is from another search. Its own record lists doubts.", "r²SCAN+rVV10": -0.14, "PBEsol": -0.78, "rev-vdW-DF2": -0.58}, {"member": "Pd", "note": "Its flat form's atoms differ in height by 1.2 Å, so that form isn't a level layer. Its own record lists doubts.", "r²SCAN+rVV10": -0.13, "PBEsol": -0.34, "rev-vdW-DF2": -0.24}, {"member": "Re", "note": "Its flat form's atoms differ in height by 1.1 Å, so that form isn't a level layer. Its own record lists doubts.", "r²SCAN+rVV10": -0.83, "PBEsol": -0.91, "rev-vdW-DF2": -1.04}, {"member": "Rh", "note": "Its flat form's atoms differ in height by 1.1 Å, so that form isn't a level layer. In PBEsol its lone adatom is another, from a wider search. Its own record lists doubts.", "r²SCAN+rVV10": -0.55}, {"member": "Ru", "note": "Its own record lists doubts.", "r²SCAN+rVV10": -1.06, "PBEsol": -0.36, "rev-vdW-DF2": -0.31}, {"member": "Sb", "note": "Its flat form's atoms differ in height by 1.1 Å, so that form isn't a level layer.", "r²SCAN+rVV10": 0.52, "PBEsol": 0.54, "rev-vdW-DF2": 0.49}, {"member": "Sn", "note": "Its flat form's atoms differ in height by 1.0 Å, so that form isn't a level layer. Its own record lists doubts.", "r²SCAN+rVV10": 0.09, "PBEsol": -0.03, "rev-vdW-DF2": -0.1}, {"member": "Ta", "note": "A reacted structure lies 2.5 eV lower in r²SCAN+rVV10. Its own record lists doubts.", "r²SCAN+rVV10": -0.2, "PBEsol": -0.35, "rev-vdW-DF2": -0.42}, {"member": "W", "note": "Its flat form's atoms differ in height by 1.1 Å, so that form isn't a level layer. A reacted structure lies 1.9 eV lower in r²SCAN+rVV10. Its own record lists doubts.", "r²SCAN+rVV10": 0.07, "PBEsol": -0.05, "rev-vdW-DF2": -0.11}], "agreement": {"margin": 0.05, "all methods": {"on_each_member's_sign": {"agree": 11, "disagree": 2, "too_close_to_tell": 3}, "on_each_pair's_order": {"agree": 95, "disagree": 13, "too_close_to_tell": 12}}, "PBEsol against r²SCAN+rVV10": {"on_each_member's_sign": {"agree": 11, "disagree": 0, "too_close_to_tell": 5}, "on_each_pair's_order": {"agree": 99, "disagree": 10, "too_close_to_tell": 11}, "mean_difference": -0.0325, "mean_absolute_difference_as_percent_of_the_mean_size": 42.5, "mean_absolute_difference_in_changes_between_members_as_percent_of_their_mean_size": 48.1}, "rev-vdW-DF2 against r²SCAN+rVV10": {"on_each_member's_sign": {"agree": 12, "disagree": 2, "too_close_to_tell": 2}, "on_each_pair's_order": {"agree": 98, "disagree": 12, "too_close_to_tell": 10}, "mean_difference": -0.00563, "mean_absolute_difference_as_percent_of_the_mean_size": 46.9, "mean_absolute_difference_in_changes_between_members_as_percent_of_their_mean_size": 51.0}}}]}